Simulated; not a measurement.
{"formula": "Ca2MnN3", "space_group": "P-1", "property": "magnetic ground state among collinear orders", "method": {"name": "r²SCAN", "program": "dft", "known_error": "On insulators without a U in our tests, it told rightly whether a magnet has a net moment or is an antiferromagnet in 124 of 135, missed measured ordered moments by 0.4 μB on average, and gave an order to 9 of 22 that really have none. Its competing phases and elements may have used one too. Put on one zero, their energies agreed within 0.13 meV per atom in nine of ten, but about one magnetic run in fifty ended in another state."}, "notes": ["The moments are spins alone, and a site's is that within a sphere whose radius is about 0.4 of its atom's shortest bond."], "caution": "Some of these results are doubtful; see the notes after them.", "values": {"magnetic_order": "antiferromagnetic", "kind_of_order_is_decided_in_this_method": true, "net_moment_μB_per_formula_unit": 0.0, "site_moments_μB": {"Mn": [1.1, -1.1]}, "list_of_orders": [{"order": "the ground state's order (spins opposed in all of the Mn–Mn pairs at 2.35 Å, all at 4.54 Å, all at 4.56 Å and all at 5.31 Å)", "energy_meV_per_magnetic_atom": -100}, {"order": "spins opposed in all of the Mn–Mn pairs at 2.35 Å, all at 4.54 Å, all at 4.56 Å and none at 5.31 Å", "energy_meV_per_magnetic_atom": -99}, {"order": "spins opposed in all of the Mn–Mn pairs at 2.35 Å, all at 4.54 Å, none at 4.56 Å and all at 5.31 Å", "energy_meV_per_magnetic_atom": -96}, {"order": "spins opposed in all of the Mn–Mn pairs at 2.35 Å, all at 4.54 Å, none at 4.56 Å and none at 5.31 Å", "energy_meV_per_magnetic_atom": -95}, {"order": "parallel spins (0.7 μB on Mn)", "energy_meV_per_magnetic_atom": 0}]}, "structure": {"cell": {"a": 5.399, "b": 5.69, "c": 6.268, "alpha": 73.68, "beta": 69.56, "gamma": 64.33}, "sites": [["Ca", "2i", 0.0807, 0.1911, 0.1616], ["Ca", "2i", 0.3454, 0.554, 0.2971], ["Mn", "2i", 0.3545, 0.0614, 0.6845], ["N", "2i", 0.1289, 0.3746, 0.7416], ["N", "2i", 0.304, 0.916, 0.4829], ["N", "2i", 0.3795, 0.8301, 0.9244]], "relaxed_in": "r²SCAN", "starting_structure": "a guess, made by putting other elements into another crystal's structure, and relaxing or resizing it with learned potentials"}, "ground_state": {"method": "r²SCAN", "program": "dft", "energy_above_hull_meV_per_atom": 0}, "notes_on_the_results": {"notes": ["By their coarse meshes of k-points, the list's energies can be several meV off.", "Spins are opposed in all of the Mn–Mn pairs at 2.39 Å. The spins form alternating (001) layers, 2.1 to 3.7 Å apart.", "This is the lowest state found from 22 collinear starts. The list's distances and energies, per Mn, are from rougher runs with fewer k-points, on the structure relaxed from parallel spins. With the two compared states relaxed and with the full k-points, this state lies 110 meV per Mn below parallel spins. The list leaves out further states, from −94 up. In the list, the state at 0 is a metal.", "Without a U, the gap in r²SCAN of a compound with moments on an open d shell can be several times too narrow."]}}